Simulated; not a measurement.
{"material": "R-3m Sb(0001) on Fm-3m GeTe(111)", "family": "metals on semiconductors and insulators", "design": {"substrate": "GeTe Fm-3m", "film": "Sb", "fit": 1}, "method": "One abrupt interface between two stoichiometric slabs in vacuum, at 0 K, with the film strained to the substrate. Indices are on the axes of each space group's standard setting. Each crystal was relaxed beforehand in r²SCAN+rVV10 in VASP. The learned potential PET-MAD ranked its faces and endings, and with D3 chose the arrangement, and but for magnetic metals and some other magnets set the film's thinning and inner displacements and each slab's far face, which DFT holds as they are. r²SCAN+rVV10 in our DFT code (PAW, 480 eV, dipole correction) relaxed up to 6 Å on each side of the interface, and the same atoms of each slab alone, for up to three pairs of endings. The values are those of the pair with the highest work of separation less the cost of its two cuts, which is the potential's less what the bare slabs gain in DFT. Band edges are those of the unstrained bulk crystals in HSE06, plus any spin–orbit shift from r²SCAN in VASP, lined up by the atoms' potentials in each slab's middle, and followed to the interface along any field there.", "check_against_measurements": {"summary": "The barriers were compared with published measurements on 249 pairs, whatever face was measured and with a pair's two barriers related by its measured gap, and were 0.45 eV off for electrons and 0.53 for holes (root mean square), with the largest misses on wide gaps. Their differences between two substrates under one metal beat predicting none, though for electrons only narrowly without the gaps of over 5 eV, but those between two metals on one substrate didn't: they were 0.44 eV off against 0.38, though 70% of those measured at 0.2 eV or more had the right sign. The works were compared with those of 62 pairs, mostly from liquid drops on ceramics or glass and then raised by 28% (the median by which the solid metals' calculated surface energies exceed their liquids' measured surface tensions), and were 0.76 J/m² too high on average, most of all on nitrides, SiC and diamond, and their differences were worse than predicting none (1.04 against 0.54 J/m²). The dipole is unchecked. Where two metals' barriers were calculated to differ by 0.65 eV or more, the measured difference was typically a third of that, so a ranking of metals is the calculation's, and may not hold in real contacts. The 25 electron barriers that were calculated at 0.6 eV or less, with 1.5 eV or more for holes, were 0.5 eV too low on average. About a fifth of the library was added after this comparison: most of its magnets, ordered alloys and semimetals, every crystal of over 24 atoms, and those with Pr, Nd or a noble gas. Eleven electron barriers with those metals, seven of them Cr's, were then 0.77 eV off, or 0.43 without Cr on BN, which was 2.2 eV too low. Three more were stopped unfinished.", "properties": {"electron barrier": {"bar": "missed, with an error in a change of substrate of 0.63 eV, against a bar of 0.40 and 1.31 for predicting no change", "least_change_taken_as_resolved": "0.65 eV"}, "hole barrier": {"bar": "missed, with an error in a change of substrate of 0.80 eV, against a bar of 0.40 and 1.71 for predicting no change", "least_change_taken_as_resolved": "0.8 eV"}}, "failed": {"a barrier's change between two metals on one substrate": "an error of 0.44 eV, against a bar of 0.40 and 0.38 for predicting no change", "work of separation": "an error in a change of 1.04 J/m², against a bar of 0.45 and 0.54 for predicting no change"}}, "known_limit": "Against measurements of liquid metals on crystals with a gap, this method's works of separation did worse than predicting no change. They are those of ideal, clean faces, and can be many times the measured ones, above all on diamond, SiC and nitrides. Our DFT code often warns that a k-mesh, which is shifted off Γ, lacks the crystal's symmetry. For 107 bulk crystals with that warning, the HSE06 gaps were within 0.1 eV of VASP's. Its effect on the slabs is untested.", "warnings": ["Spin–orbit coupling may close or invert GeTe's gap, which these edges don't allow for, so they may be out by a few tenths of an eV.", "Nothing tests how far the two crystals would react in time, or whether this interface could be grown. Other faces, endings or oxygen contents can give very different values."], "caution": "Some of these results are doubtful; see the notes after them.", "substrate": {"formula": "GeTe", "space_group": "Fm-3m", "lattice_lengths_A": [5.945, 5.945, 5.945], "face": "(111)", "cells_in_the_ending": 2, "outer_planes_before_relaxing": "Ge, Te₂ at 1.7 Å", "on_the_relaxed_bare_face": "each element's outermost atom lies at a depth of 0.0 Å for Ge and 1.3 Å for Te", "hse06_gap_eV": 0.28, "r2scan_rvv10_gap_without_spin_orbit_coupling_eV": 0.12, "spin_orbit_coupling_included": true, "bare_ionisation_energy_eV": 4.46, "bare_electron_affinity_eV": 4.17}, "film": {"formula": "Sb", "space_group": "R-3m", "lattice_lengths_A": [4.33, 4.33, 11.337], "face": "(0001)", "cells_in_the_ending": 1, "outer_planes_before_relaxing": "Sb, Sb at 1.5 Å", "note": "The lattice lengths are the unstrained crystal's, and the bare levels the strained film's.", "bare_work_function_eV": 4.04}, "fit": "2 cells of Sb(0001) on 2 of GeTe(111), with [1-210] along [10-1], in 30.6 Å² and 44 atoms; the film is strained by −2.9% and −2.9% in the plane and +4.0% along its normal", "values": {"electron_barrier_eV": 0.13, "hole_barrier_eV": 0.15, "work_of_separation_J_per_m2": 0.58, "shortest_distance_across_A": 3.08, "interface_dipole_eV": -0.27}, "standard_errors": {"electron_barrier_eV": 0.2, "hole_barrier_eV": 0.2, "interface_dipole_eV": 0.2}, "definitions": {"electron_barrier_eV": "The substrate's conduction edge less the Fermi level.", "hole_barrier_eV": "The Fermi level less the substrate's valence edge.", "work_of_separation_J_per_m2": "The energy to part the interface into two relaxed slabs, with the film still strained.", "shortest_distance_across_A": "The shortest distance between an atom of the substrate and one of the film.", "interface_dipole_eV": "How far joining raises the film's levels against the substrate's, from where a common vacuum level puts them.", "standard_errors": "Rough allowances for tied endings, a field in a slab, charge in r²SCAN's bands or a semimetal's gap on the k-mesh. They aren't statistical, and leave out the method's own error."}, "search": ["the learned potential PET-MAD, with D3's dispersion, relaxed 32 placings, and has a work of separation of 0.59 J/m² for this one", "GeTe(111) is made neutral by a partly filled outer plane, and ends, before relaxing and in 2 cells of its face, in Ge, Te₂ at 1.7 Å", "Sb ends, before relaxing and in one cell of its face, in Sb, Sb at 1.5 Å"], "other_endings": [], "bonding": "shortest distance across 3.08 Å (Sb–Ge, the film's atom first); contacts within 1.17 times their covalent radii and 0.7 Å of both atoms' shortest: none", "structure": {"cell_A": [[4.204, 0.0, 0.0], [0.0, 7.281, 0.0], [0.0, 0.0, 53.76]], "symbols": "Ge Te Te Ge Ge Te Te Ge Ge Te Te Ge Ge Te Te Ge Ge Te Te Ge Ge Te Te Ge Ge Te Te Ge Sb Sb Sb Sb Sb Sb Sb Sb Sb Sb Sb Sb Sb Sb Sb Sb", "substrate_atoms": 28, "positions_from_the_learned_potential_A": [[2.12, 6.06, 7.41], [0.01, 4.82, 8.78], [2.11, 1.15, 8.8], [0.01, 0.04, 10.34], [2.11, 3.71, 10.85], [2.1, 6.01, 12.4], [0.0, 2.41, 12.32], [2.1, 1.21, 14.08], [4.2, 4.85, 14.08], [0.0, 7.28, 15.8], [2.1, 3.64, 15.8], [0.0, 2.43, 17.52], [2.1, 6.07, 17.52], [2.1, 1.21, 19.23], [4.2, 4.85, 19.23], [2.1, 3.64, 20.95], [0.0, 7.28, 20.95], [0.0, 2.43, 22.67], [2.1, 6.07, 22.67], [0.0, 4.85, 24.38], [2.1, 1.21, 24.38], [2.09, 3.69, 26.06], [4.2, 0.01, 26.11], [2.12, 5.99, 27.62], [4.19, 2.39, 28.07], [4.19, 4.91, 29.6], [2.09, 1.26, 29.63], [2.1, 3.64, 30.97], [2.08, 1.36, 46.35], [4.18, 2.57, 44.78], [2.07, 3.79, 42.36], [4.18, 5.0, 40.8], [4.17, 2.58, 38.46], [2.07, 3.79, 36.89], [2.08, 1.34, 34.55], [4.18, 2.59, 32.98], [4.18, 5.0, 46.35], [2.08, 6.21, 44.78], [4.17, 0.15, 42.36], [2.07, 1.36, 40.8], [2.07, 6.22, 38.46], [4.17, 0.16, 36.9], [4.18, 5.02, 34.5], [2.08, 6.21, 32.92]], "relaxed_positions_A": [[2.12, 6.06, 7.41], [0.01, 4.82, 8.78], [2.11, 1.15, 8.8], [0.01, 0.04, 10.34], [2.11, 3.71, 10.85], [2.1, 6.01, 12.4], [0.0, 2.41, 12.32], [2.1, 1.21, 14.08], [4.2, 4.85, 14.08], [0.0, 7.28, 15.8], [2.1, 3.64, 15.8], [0.0, 2.43, 17.52], [2.1, 6.07, 17.52], [2.1, 1.21, 19.23], [4.2, 4.85, 19.23], [2.1, 3.64, 20.95], [0.0, 7.28, 20.95], [0.0, 2.43, 22.67], [2.1, 6.07, 22.67], [0.0, 4.85, 24.38], [2.1, 1.21, 24.38], [2.1, 3.68, 26.07], [4.2, 0.04, 26.13], [2.11, 6.0, 27.61], [4.2, 2.41, 28.04], [4.19, 4.93, 29.56], [2.09, 1.27, 29.6], [2.1, 3.63, 30.92], [2.08, 1.37, 46.33], [4.19, 2.58, 44.77], [2.08, 3.8, 42.35], [4.18, 5.01, 40.79], [4.18, 2.59, 38.44], [2.08, 3.8, 36.88], [2.08, 1.33, 34.51], [4.19, 2.58, 32.92], [4.18, 5.01, 46.33], [2.08, 6.22, 44.77], [4.18, 0.16, 42.35], [2.08, 1.37, 40.79], [2.08, 6.23, 38.44], [4.18, 0.16, 36.87], [4.18, 5.02, 34.47], [2.08, 6.21, 32.89]], "largest_force_eV_per_A": 0.041}, "notes_on_the_results": {"warnings": ["GeTe's bare levels, and so the dipole, are those of its partly filled plane, and may be far from a real surface's. So may the line-up, where the crystals hardly bond.", "The Fermi level has reached r²SCAN's own conduction band, whose carriers hold it back, so the barriers are less sure. The edges are read just behind the relaxed atoms.", "Sb has few states at its Fermi level, which its faces, strain or doping can therefore move, and it's calculated without spin–orbit coupling."]}, "run_times": ["structure search with the learned potential PET-MAD and D3 (44 atoms): 88 s on 16 vCPUs (AMD EPYC).", "r²SCAN+rVV10 potentials and edges of a bulk crystal in our DFT code (2 atoms): 3 s on 16 vCPUs (AMD EPYC).", "HSE06 band edges of a bulk crystal in our DFT code (2 atoms): 5 s on 16 vCPUs (AMD EPYC).", "r²SCAN+rVV10 relaxation of a slab in our DFT code, 3 runs (16 to 44 atoms): 23 to 67 s each on 16 vCPUs (Intel Xeon).", "r²SCAN+rVV10 single point of a slab in our DFT code, 3 runs (16 to 44 atoms): 77 to 368 s each on 16 vCPUs (Intel Xeon)."]}